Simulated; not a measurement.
{"formula": "CsAgThSe3", "space_group": "Cmcm", "property": "orbital make-up of the electronic states", "method": {"name": "r²SCAN+rVV10, with Löwdin's projections of the states", "program": "our DFT code", "known_error": "In our tests on 61 crystals, our DFT code and VASP agreed within 0.05 eV on a centre and 1 point on a share nine times in ten, but another choice of orbitals often changes a share by 10 to 60% of itself, and typically moves a centre by 0.1 eV, or by 0.3 for an early metal's d and 0.7 for a metal's p."}, "notes": ["Our DFT code projects the states on free atoms' orbitals, made orthogonal by Löwdin's method, and our own script averages over energy, so counts and shares are approximate.", "A shell's centre is the mean energy of the middle 80% of its filled states, over all its element's atoms, and its marks are the means around their 10% and 90% points. Its count includes its share of the bonds, so a formally empty shell has one too.", "Energies are from the valence-band top, and states are counted down to −12 eV, or −17 for Cs 5p, Th 6d and Se 4p. A shell may have gaps between its marks, so its centre is a mean and needn't be a level. Weight in a distant band can pull a mark far out, and the centre too.", "The shares of the highest filled and the lowest empty state are means over any states that are degenerate with them. Those within 0.3 eV can differ, since a flatter band nearby can outweigh that state.", "In reality the 5f states of Th are much changed by spin–orbit coupling and by correlation, which are left out, so their figures are only a rough guide.", "The rest of the states lies in shells that aren't named, such as most elements' outer s, or in no orbital, as between the atoms. Most metals' empty p shells aren't projected on, so their neighbours' counts and shares take in part of that weight.", "The empty d shell of Cs isn't projected on, so the other atoms' shares take in part of that weight.", "The d shell of Th is wide enough to take in part of the neighbours' states, so its weight in the filled states can be too high.", "The f shell of Th is empty in the free atom, so its count is mixed in from other states, and its weight in the filled states depends much on the projection.", "r²SCAN puts the empty f levels of Th too low, so their share of the lowest empty states can be too high.", "These states are calculated without spin–orbit coupling, which would split Cs 5p, Se 4p, Th 5f and Th 6d.", "The remaining notes are on the crystal's structure and ground state.", "r²SCAN+rVV10 puts Cu's and Ag's filled d levels too high, so such a compound's gap is typically 0.6 to 1.1 eV too narrow, and can close."], "structure": {"cell": {"a": 4.327, "b": 15.587, "c": 11.078}, "sites": [["Cs", "4c", 0, 0.2554, 0.25], ["Ag", "4c", 0, 0.54, 0.25], ["Th", "4a", 0, 0, 0], ["Se", "4c", 0, 0.9387, 0.25], ["Se", "8f", 0, 0.3767, 0.5443]], "relaxed_in": "r²SCAN+rVV10", "starting_structure": "a guess, made by putting other elements into another crystal's structure, and relaxing or resizing it with learned potentials"}, "values": {"filled_shells": {"Cs 5p": {"electrons_per_atom": 6.0, "centre_eV": -7.84, "lower_mark_eV": -8.1, "upper_mark_eV": -7.6}, "Ag 4d": {"electrons_per_atom": 9.8, "centre_eV": -3.5, "lower_mark_eV": -4.1, "upper_mark_eV": -1.4}, "Th 6d": {"electrons_per_atom": 2.3, "centre_eV": null, "lower_mark_eV": null, "upper_mark_eV": -1.1}, "Th 5f": {"electrons_per_atom": 0.7, "centre_eV": -1.01, "lower_mark_eV": -4.0, "upper_mark_eV": -0.3}, "Se 4p": {"electrons_per_atom": 4.7, "centre_eV": -1.75, "lower_mark_eV": -3.8, "upper_mark_eV": -0.4}}, "shares_within_0.3_eV_of_the_valence_band_top_percent": {"Se 4p": 71, "Ag 4d": 17, "Th 5f": 7, "Th 6d": 2, "the rest": 3}, "shares_within_0.3_eV_of_the_conduction_band_bottom_percent": {"Th 6d": 65, "Se 4p": 9, "Th 5f": 9, "Ag 4d": 1, "the rest": 16}, "shares_of_the_highest_filled_state_percent": {"Se 4p": 69, "Ag 4d": 18, "Th 5f": 12, "the rest": 1}, "shares_of_the_lowest_empty_state_percent": {"Th 6d": 66, "Se 4p": 8, "Ag 4d": 1, "the rest": 24}}, "ground_state": {"method": "r²SCAN+rVV10", "program": "our DFT code", "energy_above_hull_meV_per_atom": 0, "magnetic_order": "none"}, "notes_on_the_results": {"notes": ["Part of Th 6d lies far down, among the s bands, which pull its lower mark down to −11.1 eV, and can pull its centre too, which comes out at −3.13 eV, so neither is given as a value.", "The highest energy at which Cs 5p holds most of the states is −7.59 eV, and the next band begins 3.20 eV above that."]}, "run_times": {"this_property": ["Our DFT code, r²SCAN+rVV10 single point with density of states (12 atoms, 108 k-points, 845-point k-mesh for the density of states): 25 s on 16 vCPUs (AMD EPYC)."]}}